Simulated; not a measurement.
{"series": "Paramagnetic pairs with Cd on a site of Ga in wurtzite GaN, at the charge +1", "what_changes": "its partner (a small v is a vacancy)", "about": "These values are gathered from the members' own records, and the series may have further members that aren't given here. A pair of members is compared in the methods that have both. The methods disagree on it if two put it in opposite orders, each by more than any stated margin, and it's otherwise too close to tell if one is within that margin. Signs are counted likewise. A percentage is null where the mean size is within the margin. Agreement between methods doesn't show that they're right.", "quantities": [{"quantity": "the principal hyperfine coupling of ⁶⁹Ga, for the shell and along the axis where it's largest in HSE06, in MHz", "methods_and_checks": ["These are calculated by DFT in VASP, in HSE06, a dielectric-dependent PBE0, r²SCAN and PBEsol, all at HSE06's static structure, with no spin–orbit coupling. Even in the hybrids, a small isotropic part can be off by tens of per cent or more for that reason, as each record's tests on radicals show. Each cell has one k-point. For the same spin density a coupling goes as 1/S. Against measured couplings, HSE06's median error in size was 7% for nuclei other than transition-metal guests' own, which passed our check, and 39% for those, which missed it: d³ and d⁵ ions were too small, and the d⁷ and d⁸ ions of Co, Ni and Cu too large."], "members": [{"member": "Ca_Ga, S = 3/2", "note": "another state is close", "HSE06": -35.1, "DD-PBE0": -33.5, "r²SCAN": -32.9, "PBEsol": -20.2}, {"member": "Cd_Ga, S = 3/2", "note": "another state is close", "HSE06": -34.5, "DD-PBE0": -33.8, "r²SCAN": -33.8, "PBEsol": -22.2}, {"member": "Fe_Ga, S = 5/2", "note": "another state is close", "HSE06": 18.4, "DD-PBE0": 17.7, "r²SCAN": 18.6, "PBEsol": 19.2}, {"member": "Ga_i, S = 1/2", "note": "never the lowest charge", "HSE06": 4378.0, "DD-PBE0": 4255.0, "r²SCAN": 4126.0, "PBEsol": 3703.0}, {"member": "Ge_Ga, S = 1/2", "HSE06": -95.7, "DD-PBE0": -86.9, "r²SCAN": -77.3, "PBEsol": -48.2}, {"member": "In_Ga, S = 1", "HSE06": -49.0, "DD-PBE0": -42.4, "r²SCAN": -36.0, "PBEsol": -23.1}, {"member": "Li_i, S = 1/2", "HSE06": -103.0, "DD-PBE0": -89.4, "r²SCAN": -73.6, "PBEsol": -44.8}, {"member": "Mn_Ga, S = 1", "HSE06": 31.7, "DD-PBE0": 29.7, "r²SCAN": 33.3, "PBEsol": 31.3}, {"member": "S_N, S = 1/2", "note": "In PBEsol this coupling differs between the one k-point and a mesh by 10% of the larger.", "HSE06": -99.1, "DD-PBE0": -86.7, "r²SCAN": -72.8, "PBEsol": -44.7}, {"member": "Si_Ga, S = 1/2", "HSE06": -97.5, "DD-PBE0": -88.7, "r²SCAN": -79.5, "PBEsol": -49.5}, {"member": "Sn_Ga, S = 1/2", "HSE06": -92.4, "DD-PBE0": -84.5, "r²SCAN": -76.5, "PBEsol": -45.6}, {"member": "v_N, S = 1/2", "note": "never the lowest charge. In PBEsol this coupling differs between the one k-point and a mesh by 11% of the larger.", "HSE06": 108.0, "DD-PBE0": 111.0, "r²SCAN": 118.0, "PBEsol": 136.0}], "agreement": {"margin": 1.0, "all methods": {"on_each_member's_sign": {"agree": 12, "disagree": 0}, "on_each_pair's_order": {"agree": 56, "disagree": 6, "too_close_to_tell": 4}}, "DD-PBE0 against HSE06": {"on_each_member's_sign": {"agree": 12, "disagree": 0}, "on_each_pair's_order": {"agree": 62, "disagree": 1, "too_close_to_tell": 3}, "mean_difference": -5.19, "mean_absolute_difference_as_percent_of_the_mean_size": 3.7, "mean_absolute_difference_in_changes_between_members_as_percent_of_their_mean_size": 3.3}, "r²SCAN against HSE06": {"on_each_member's_sign": {"agree": 12, "disagree": 0}, "on_each_pair's_order": {"agree": 57, "disagree": 6, "too_close_to_tell": 3}, "mean_difference": -9.69, "mean_absolute_difference_as_percent_of_the_mean_size": 7.5, "mean_absolute_difference_in_changes_between_members_as_percent_of_their_mean_size": 6.8}, "PBEsol against HSE06": {"on_each_member's_sign": {"agree": 12, "disagree": 0}, "on_each_pair's_order": {"agree": 57, "disagree": 4, "too_close_to_tell": 5}, "mean_difference": -28.2, "mean_absolute_difference_as_percent_of_the_mean_size": 19.7, "mean_absolute_difference_in_changes_between_members_as_percent_of_their_mean_size": 17.3}}}, {"quantity": "the principal hyperfine coupling of ¹⁴N, for the shell and along the axis where it's largest in HSE06, in MHz", "methods_and_checks": ["These are calculated by DFT in VASP, in HSE06, a dielectric-dependent PBE0, r²SCAN and PBEsol, all at HSE06's static structure, with no spin–orbit coupling. Even in the hybrids, a small isotropic part can be off by tens of per cent or more for that reason, as each record's tests on radicals show. Each cell has one k-point. For the same spin density a coupling goes as 1/S. Against measured couplings, HSE06's median error in size was 7% for nuclei other than transition-metal guests' own, which passed our check, and 39% for those, which missed it: d³ and d⁵ ions were too small, and the d⁷ and d⁸ ions of Co, Ni and Cu too large."], "members": [{"member": "Ca_Ga, S = 3/2", "note": "another state is close. In PBEsol this coupling differs between the one k-point and a mesh by 18% of the larger.", "HSE06": 32.9, "DD-PBE0": 30.5, "r²SCAN": 32.8, "PBEsol": 14.0}, {"member": "Cd_Ga, S = 3/2", "note": "another state is close. In PBEsol this coupling differs between the one k-point and a mesh by 31% of the larger.", "HSE06": 22.7, "DD-PBE0": 18.2, "r²SCAN": 11.0, "PBEsol": 5.71}, {"member": "Fe_Ga, S = 5/2", "note": "another state is close", "HSE06": 15.0, "DD-PBE0": 13.0, "r²SCAN": 11.9, "PBEsol": 6.39}, {"member": "Ga_i, S = 1/2", "note": "never the lowest charge", "HSE06": 51.2, "DD-PBE0": 49.7, "r²SCAN": 51.4, "PBEsol": 43.6}, {"member": "Ge_Ga, S = 1/2", "HSE06": 75.6, "DD-PBE0": 66.0, "r²SCAN": 62.2, "PBEsol": 33.4}, {"member": "In_Ga, S = 1", "HSE06": 28.1, "DD-PBE0": 24.1, "r²SCAN": 22.3, "PBEsol": 12.1}, {"member": "Li_i, S = 1/2", "note": "In PBEsol this coupling differs between the one k-point and a mesh by 10% of the larger.", "HSE06": 65.0, "DD-PBE0": 53.2, "r²SCAN": 45.1, "PBEsol": 24.8}, {"member": "Mn_Ga, S = 1", "HSE06": -8.34, "DD-PBE0": -6.86, "r²SCAN": -4.83, "PBEsol": -4.41}, {"member": "S_N, S = 1/2", "note": "In PBEsol this coupling differs between the one k-point and a mesh by 14% of the larger.", "HSE06": 66.8, "DD-PBE0": 54.0, "r²SCAN": 45.4, "PBEsol": 24.8}, {"member": "Si_Ga, S = 1/2", "HSE06": 77.1, "DD-PBE0": 67.9, "r²SCAN": 65.5, "PBEsol": 35.0}, {"member": "Sn_Ga, S = 1/2", "HSE06": 76.1, "DD-PBE0": 66.1, "r²SCAN": 61.6, "PBEsol": 32.4}, {"member": "v_N, S = 1/2", "note": "never the lowest charge. In PBEsol this coupling differs between the one k-point and a mesh by 27% of the larger.", "HSE06": 7.6, "DD-PBE0": 7.44, "r²SCAN": 8.6, "PBEsol": 7.01}], "agreement": {"margin": 1.0, "all methods": {"on_each_member's_sign": {"agree": 12, "disagree": 0}, "on_each_pair's_order": {"agree": 55, "disagree": 6, "too_close_to_tell": 5}}, "DD-PBE0 against HSE06": {"on_each_member's_sign": {"agree": 12, "disagree": 0}, "on_each_pair's_order": {"agree": 63, "disagree": 0, "too_close_to_tell": 3}, "mean_difference": -5.54, "mean_absolute_difference_as_percent_of_the_mean_size": 13.2, "mean_absolute_difference_in_changes_between_members_as_percent_of_their_mean_size": 16.3}, "r²SCAN against HSE06": {"on_each_member's_sign": {"agree": 12, "disagree": 0}, "on_each_pair's_order": {"agree": 60, "disagree": 2, "too_close_to_tell": 4}, "mean_difference": -8.07, "mean_absolute_difference_as_percent_of_the_mean_size": 20.2, "mean_absolute_difference_in_changes_between_members_as_percent_of_their_mean_size": 28.5}, "PBEsol against HSE06": {"on_each_member's_sign": {"agree": 12, "disagree": 0}, "on_each_pair's_order": {"agree": 55, "disagree": 6, "too_close_to_tell": 5}, "mean_difference": -22.9, "mean_absolute_difference_as_percent_of_the_mean_size": 53.7, "mean_absolute_difference_in_changes_between_members_as_percent_of_their_mean_size": 59.3}}}]}